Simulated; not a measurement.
{"material": "Fddd TiSi₂(001) on P-1 In₄Sn₃O₁₂(001)", "family": "metals on semiconductors and insulators", "design": {"substrate": "In4Sn3O12", "film": "TiSi2", "fit": 1}, "method": "One abrupt interface between two stoichiometric slabs in vacuum, at 0 K, with the film strained to the substrate. Indices are on the axes of each space group's standard setting. Each crystal was relaxed beforehand in r²SCAN+rVV10 in VASP. The learned potential PET-MAD ranked its faces and endings, and with D3 chose the arrangement, and but for magnetic metals and some other magnets set the film's thinning and inner displacements and each slab's far face, which DFT holds as they are. r²SCAN+rVV10 in our DFT code (PAW, 480 eV, dipole correction) relaxed up to 6 Å on each side of the interface, and the same atoms of each slab alone, for up to three pairs of endings. The values are those of the pair with the highest work of separation less the cost of its two cuts, which is the potential's less what the bare slabs gain in DFT. Band edges are those of the unstrained bulk crystals in HSE06, plus any spin–orbit shift from r²SCAN in VASP, lined up by the atoms' potentials in each slab's middle, and followed to the interface along any field there.", "check_against_measurements": {"summary": "The barriers were compared with published measurements on 249 pairs, whatever face was measured and with a pair's two barriers related by its measured gap, and were 0.45 eV off for electrons and 0.53 for holes (root mean square), with the largest misses on wide gaps. Their differences between two substrates under one metal beat predicting none, though for electrons only narrowly without the gaps of over 5 eV, but those between two metals on one substrate didn't: they were 0.44 eV off against 0.38, though 70% of those measured at 0.2 eV or more had the right sign. The works were compared with those of 62 pairs, mostly from liquid drops on ceramics or glass and then raised by 28% (the median by which the solid metals' calculated surface energies exceed their liquids' measured surface tensions), and were 0.76 J/m² too high on average, most of all on nitrides, SiC and diamond, and their differences were worse than predicting none (1.04 against 0.54 J/m²). The dipole is unchecked. Where two metals' barriers were calculated to differ by 0.65 eV or more, the measured difference was typically a third of that, so a ranking of metals is the calculation's, and may not hold in real contacts. The 25 electron barriers that were calculated at 0.6 eV or less, with 1.5 eV or more for holes, were 0.5 eV too low on average. About a fifth of the library was added after this comparison: most of its magnets, ordered alloys and semimetals, every crystal of over 24 atoms, and those with Pr, Nd or a noble gas. Eleven electron barriers with those metals, seven of them Cr's, were then 0.77 eV off, or 0.43 without Cr on BN, which was 2.2 eV too low. Three more were stopped unfinished.", "properties": {"electron barrier": {"bar": "missed, with an error in a change of substrate of 0.63 eV, against a bar of 0.40 and 1.31 for predicting no change", "least_change_taken_as_resolved": "0.65 eV"}, "hole barrier": {"bar": "missed, with an error in a change of substrate of 0.80 eV, against a bar of 0.40 and 1.71 for predicting no change", "least_change_taken_as_resolved": "0.8 eV"}}, "failed": {"a barrier's change between two metals on one substrate": "an error of 0.44 eV, against a bar of 0.40 and 0.38 for predicting no change", "work of separation": "an error in a change of 1.04 J/m², against a bar of 0.45 and 0.54 for predicting no change"}}, "known_limit": "Against measurements of liquid metals on crystals with a gap, this method's works of separation did worse than predicting no change. They are those of ideal, clean faces, and can be many times the measured ones, above all on diamond, SiC and nitrides.", "warnings": ["Only those faces of In₄Sn₃O₁₂ that have small cells were tried, so it may have one of lower energy.", "In₄Sn₃O₁₂ is an ordered cell, which stands for a crystal whose mixed atoms are usually disordered.", "Nothing tests how far the two crystals would react in time, or whether this interface could be grown. Other faces, endings or oxygen contents can give very different values."], "caution": "Some of these results are doubtful; see the notes after them.", "substrate": {"formula": "In4Sn3O12", "space_group": "P-1", "lattice_lengths_A": [6.178, 6.266, 12.492], "face": "(001)", "cells_in_the_ending": 1, "outer_planes_before_relaxing": "InO₂, SnO at 0.7 Å, O at 1.5 Å, InO at 1.9 Å", "on_the_relaxed_bare_face": "each element's outermost atom lies at a depth of 0.0 Å for O, 0.4 Å for In and 1.2 Å for Sn", "hse06_gap_eV": 2.78, "r2scan_rvv10_gap_without_spin_orbit_coupling_eV": 1.78, "spin_orbit_coupling_included": true, "bare_ionisation_energy_eV": 8.27, "bare_electron_affinity_eV": 5.49}, "film": {"formula": "TiSi2", "space_group": "Fddd", "lattice_lengths_A": [4.777, 8.226, 8.508], "face": "(001)", "cells_in_the_ending": 1, "outer_planes_before_relaxing": "TiSi₂, TiSi₂ at 2.1 Å", "on_the_relaxed_bare_face": "each element's outermost atom lies at a depth of 0.0 Å for Si and 0.1 Å for Ti", "note": "The lattice lengths are the unstrained crystal's, and the bare levels the strained film's.", "bare_work_function_eV": 3.93}, "fit": "4 cells of TiSi₂(001) on 2 of In₄Sn₃O₁₂(001), with [010] along [110], in 76.4 Å² and 224 atoms; the film is strained by −0.4% and −2.4% in the plane and +0.7% along its normal", "values": {"electron_barrier_eV": -0.39, "hole_barrier_eV": 3.17, "work_of_separation_J_per_m2": 2.29, "shortest_distance_across_A": 1.69, "interface_dipole_eV": -1.16}, "standard_errors": {"work_of_separation_J_per_m2": 0.08, "electron_barrier_eV": 0.39, "hole_barrier_eV": 0.39, "interface_dipole_eV": 0.4}, "definitions": {"electron_barrier_eV": "The substrate's conduction edge less the Fermi level.", "hole_barrier_eV": "The Fermi level less the substrate's valence edge.", "work_of_separation_J_per_m2": "The energy to part the interface into two relaxed slabs, with the film still strained.", "shortest_distance_across_A": "The shortest distance between an atom of the substrate and one of the film.", "interface_dipole_eV": "How far joining raises the film's levels against the substrate's, from where a common vacuum level puts them.", "standard_errors": "Rough allowances for tied endings, a field in a slab, charge in r²SCAN's bands or a semimetal's gap on the k-mesh. They aren't statistical, and leave out the method's own error."}, "search": ["the learned potential PET-MAD, with D3's dispersion, relaxed 30 placings of 3 pairs of endings, and has a work of separation of 2.43 J/m² for this one", "In₄Sn₃O₁₂ ends, before relaxing and in one cell of its face, in InO₂, SnO at 0.7 Å, O at 1.5 Å, InO at 1.9 Å", "TiSi₂ ends, before relaxing and in one cell of its face, in TiSi₂, TiSi₂ at 2.1 Å"], "other_endings": ["in the same DFT with In₄Sn₃O₁₂ ending in SnO₂, InO at 0.6 Å, O at 1.4 Å, InO at 1.9 Å, which ranks 0.02 J/m² behind: electron barrier −0.48 eV, hole barrier 3.26 eV, dipole −0.98 eV and work of separation 2.13 J/m², with a bare ionisation energy of 8.17 eV for In₄Sn₃O₁₂ and Si–O nearest across (its joined cell's furthest atom, of O, moved 1.02 Å; less sure, for charge in r²SCAN's own bands, a negative barrier and the start of a reaction or of mixing)", "in the same DFT with In₄Sn₃O₁₂ ending in InO, O at 0.5 Å, SnO at 1.3 Å, InO₂ at 1.9 Å (the cut goes through a plane of InO₂, and leaves it partly filled, with InO), which ranks 0.32 J/m² behind: electron barrier −0.71 eV, hole barrier 3.49 eV, dipole −1.09 eV and work of separation 1.95 J/m², with a bare ionisation energy of 8.51 eV for In₄Sn₃O₁₂ and Si–O nearest across (its joined cell's furthest atom, of O, moved 0.98 Å; less sure, for charge in r²SCAN's own bands, a negative barrier and the start of a reaction or of mixing)", "another pair of endings ties with the first, in this ranking or in the potential's alone, so its values could have come first"], "bonding": "shortest distance across 1.69 Å (Si–O, the film's atom first); contacts within 1.17 times their covalent radii and 0.7 Å of both atoms' shortest: Si–O 3.9 per nm² at 1.69–1.78 Å, Ti–O 5.2 per nm² at 1.96–2.32 Å, Si–In 2.6 per nm² at 2.64–2.67 Å, Si–Sn 1.3 per nm² at 2.67 Å, Ti–In 1.3 per nm² at 2.78 Å, Ti–Sn 1.3 per nm² at 2.95 Å", "structure": {"cell_A": [[5.167, 6.184, 0.0], [-7.189, 6.184, 0.0], [0.0, 0.0, 50.4]], "symbols": "O O In Sn O O In O O Sn O O In O In O Sn O O O O Sn O In O In O O Sn O O In O O Sn In O O O O In Sn O O In O O Sn O O In O In O Sn O O O O Sn O In O In O O Sn O O In O O Sn In O O O O In Sn O O In O O Sn O O In O In O Sn O O O O Sn O In O In O O Sn O O In O O Sn In O O O O In Sn O O In O O Sn O O In O In O Sn O O O O Sn O In O In O O Sn O O In O O Sn In O O Ti Si Si Ti Si Si Ti Si Si Ti Si Si Ti Si Si Ti Si Si Ti Si Si Ti Si Si Ti Si Si Ti Si Si Ti Si Si Ti Si Si Ti Si Si Ti Si Si Ti Si Si Ti Si Si Ti Si Si Ti Si Si Ti Si Si Ti Si Si Ti Si Si Ti Si Si Ti Si Si Ti Si Si", "substrate_atoms": 152, "positions_from_the_learned_potential_A": [[-2.74, 11.33, 7.29], [-5.38, 6.7, 7.55], [2.72, 6.0, 7.68], [1.92, 2.3, 8.47], [-3.28, 8.29, 8.09], [1.47, 4.24, 8.62], [-0.52, 5.46, 8.91], [0.37, 1.51, 9.49], [3.3, 6.16, 9.76], [-2.54, 8.14, 10.01], [-2.2, 10.11, 10.36], [-4.52, 8.65, 10.47], [2.34, 4.61, 10.76], [0.51, 5.73, 10.98], [-5.87, 7.65, 11.83], [-1.85, 7.93, 11.94], [-0.62, 4.43, 12.3], [3.56, 5.1, 12.42], [1.22, 3.58, 12.47], [-4.33, 7.72, 13.42], [-6.66, 6.21, 13.47], [-2.49, 6.87, 13.57], [-2.26, 9.63, 14.01], [2.75, 3.62, 14.08], [2.53, 5.56, 14.85], [-5.51, 6.76, 15.16], [1.41, 2.71, 15.43], [-1.88, 7.4, 15.5], [-0.5, 3.19, 15.94], [-0.28, 5.2, 16.31], [-3.45, 9.75, 16.56], [3.54, 5.77, 16.75], [-4.48, 7.01, 17.07], [0.32, 2.93, 17.82], [-4.79, 8.86, 17.87], [0.42, 5.59, 18.36], [2.31, 4.69, 18.53], [-1.66, 6.21, 18.54], [-5.54, 7.51, 19.43], [-3.33, 9.03, 19.43], [-1.44, 8.13, 19.61], [3.76, 4.86, 20.09], [-0.33, 4.61, 20.15], [-2.72, 6.71, 20.9], [-4.57, 7.95, 21.22], [2.43, 3.97, 21.41], [0.27, 2.34, 21.65], [0.49, 4.35, 22.03], [-5.32, 6.32, 22.47], [-2.43, 11.01, 22.54], [-1.69, 6.97, 22.81], [-3.55, 8.16, 23.12], [-3.77, 10.1, 23.89], [1.24, 4.09, 23.95], [-4.7, 6.85, 24.4], [0.48, 1.33, 24.5], [3.3, 6.0, 24.55], [-2.2, 10.13, 25.49], [-4.59, 8.63, 25.57], [0.59, 3.12, 25.64], [0.79, 5.88, 26.11], [4.86, 6.05, 26.1], [-1.51, 7.97, 26.96], [-3.36, 9.19, 27.16], [3.45, 5.09, 27.31], [1.15, 3.66, 27.61], [1.63, 5.62, 27.96], [-4.49, 7.68, 28.48], [-0.2, 6.03, 28.85], [0.48, 2.07, 28.83], [-2.3, 9.44, 29.03], [2.64, 5.65, 29.76], [-2.55, 11.3, 30.06], [-3.71, 8.38, 30.28], [-2.04, 7.06, 30.58], [0.91, 3.3, 30.87], [-1.73, 5.15, 7.29], [0.8, 6.7, 7.55], [-3.46, 6.0, 7.68], [0.91, 8.49, 8.47], [-2.27, 2.1, 8.09], [-4.71, 4.24, 8.62], [-1.53, 11.65, 8.91], [-0.64, 7.69, 9.49], [-2.88, 6.16, 9.76], [-1.52, 1.96, 10.01], [-1.19, 3.92, 10.36], [1.66, 8.65, 10.47], [-3.84, 4.61, 10.76], [-5.67, 5.73, 10.98], [0.3, 7.65, 11.83], [-0.84, 1.75, 11.94], [-1.63, 10.61, 12.3], [-2.62, 5.1, 12.42], [0.21, 9.77, 12.47], [1.85, 7.72, 13.42], [-0.49, 6.21, 13.47], [3.68, 6.87, 13.57], [-1.25, 3.45, 14.01], [-3.43, 3.62, 14.08], [-3.65, 5.56, 14.85], [0.67, 6.76, 15.16], [0.4, 8.9, 15.43], [-0.87, 1.21, 15.5], [-1.51, 9.38, 15.94], [-1.29, 11.39, 16.31], [-2.44, 3.56, 16.56], [-2.63, 5.77, 16.75], [1.7, 7.01, 17.07], [-0.7, 9.11, 17.82], [1.39, 8.86, 17.87], [-5.76, 5.59, 18.36], [-3.87, 4.69, 18.53], [4.52, 6.21, 18.54], [0.64, 7.51, 19.43], [-2.32, 2.85, 19.43], [-0.43, 1.95, 19.61], [-2.41, 4.86, 20.09], [-1.34, 10.79, 20.15], [3.46, 6.71, 20.9], [1.61, 7.95, 21.22], [-3.75, 3.97, 21.41], [-0.74, 8.52, 21.65], [-0.52, 10.53, 22.03], [0.86, 6.32, 22.47], [-1.42, 4.83, 22.54], [-0.68, 0.78, 22.81], [2.63, 8.16, 23.12], [-2.76, 3.92, 23.89], [0.23, 10.27, 23.95], [1.47, 6.85, 24.4], [-0.53, 7.51, 24.5], [-2.87, 6.0, 24.55], [-1.27, 3.99, 25.59], [1.6, 8.63, 25.54], [-0.38, 9.29, 25.62], [-5.3, 5.92, 26.16], [-1.36, 6.08, 26.1], [-0.55, 1.79, 26.94], [-2.43, 3.0, 27.2], [-2.61, 5.28, 27.78], [0.3, 9.84, 27.58], [-4.62, 5.61, 28.1], [1.69, 7.68, 28.32], [-6.53, 5.96, 28.64], [-0.46, 8.21, 28.84], [-1.5, 3.16, 29.14], [-3.84, 5.06, 30.17], [-1.72, 5.09, 29.78], [2.61, 7.78, 30.24], [-0.41, 1.11, 30.53], [0.33, 8.34, 30.86], [-3.29, 7.4, 43.11], [-2.29, 4.82, 43.04], [-0.71, 6.88, 43.04], [-3.69, 5.08, 40.93], [-1.03, 4.53, 40.94], [-1.96, 7.17, 40.94], [-1.5, 5.85, 38.82], [0.25, 7.94, 38.81], [-3.25, 3.76, 38.81], [-1.1, 8.16, 36.7], [-2.85, 6.07, 36.69], [-0.14, 5.62, 36.68], [-3.28, 7.4, 34.57], [-2.36, 4.87, 34.51], [-0.66, 6.83, 34.58], [0.7, 6.73, 32.39], [-1.09, 4.72, 32.38], [-1.86, 7.2, 32.33], [0.3, 4.3, 43.11], [1.31, 1.73, 43.04], [2.89, 3.79, 43.04], [-0.09, 1.98, 40.93], [-4.63, 7.62, 40.94], [1.64, 4.08, 40.94], [2.1, 2.76, 38.82], [3.85, 4.84, 38.81], [0.35, 0.67, 38.81], [2.48, 5.08, 36.71], [0.73, 3.0, 36.7], [-3.74, 8.7, 36.7], [0.3, 4.3, 34.51], [1.23, 1.77, 34.6], [2.93, 3.75, 34.63], [-2.89, 9.77, 32.53], [-4.72, 7.63, 32.58], [1.65, 3.96, 32.23], [4.68, 5.85, 43.11], [-1.5, 9.46, 43.04], [-5.09, 5.33, 43.04], [-2.9, 9.71, 40.93], [-0.25, 9.17, 40.94], [-6.34, 5.63, 40.94], [-0.71, 10.48, 38.82], [-4.13, 6.39, 38.81], [-2.46, 8.4, 38.81], [-5.48, 6.61, 36.69], [-2.07, 10.71, 36.68], [-4.51, 4.07, 36.7], [4.68, 5.84, 34.55], [-1.54, 9.49, 34.61], [-4.96, 5.3, 34.57], [-3.75, 5.1, 32.13], [-0.28, 9.17, 32.29], [-6.21, 5.48, 32.52], [1.09, 8.94, 43.11], [2.1, 6.37, 43.04], [-1.49, 2.24, 43.04], [0.69, 6.62, 40.93], [3.35, 6.07, 40.94], [-2.74, 2.53, 40.94], [2.88, 7.39, 38.82], [-0.53, 3.3, 38.81], [1.13, 5.3, 38.81], [-1.89, 3.53, 36.67], [1.52, 7.64, 36.71], [-0.92, 0.97, 36.71], [1.08, 8.93, 34.55], [1.99, 6.44, 34.64], [-1.4, 2.18, 34.58], [-0.06, 1.96, 32.24], [3.07, 5.87, 32.62], [-2.59, 2.69, 32.6]], "relaxed_positions_A": [[-2.74, 11.33, 7.29], [-5.38, 6.7, 7.55], [2.72, 6.0, 7.68], [1.92, 2.3, 8.47], [-3.28, 8.29, 8.09], [1.47, 4.24, 8.62], [-0.52, 5.46, 8.91], [0.37, 1.51, 9.49], [3.3, 6.16, 9.76], [-2.54, 8.14, 10.01], [-2.2, 10.11, 10.36], [-4.52, 8.65, 10.47], [2.34, 4.61, 10.76], [0.51, 5.73, 10.98], [-5.87, 7.65, 11.83], [-1.85, 7.93, 11.94], [-0.62, 4.43, 12.3], [3.56, 5.1, 12.42], [1.22, 3.58, 12.47], [-4.33, 7.72, 13.42], [-6.66, 6.21, 13.47], [-2.49, 6.87, 13.57], [-2.26, 9.63, 14.01], [2.75, 3.62, 14.08], [2.53, 5.56, 14.85], [-5.51, 6.76, 15.16], [1.41, 2.71, 15.43], [-1.88, 7.4, 15.5], [-0.5, 3.19, 15.94], [-0.28, 5.2, 16.31], [-3.45, 9.75, 16.56], [3.54, 5.77, 16.75], [-4.48, 7.01, 17.07], [0.32, 2.93, 17.82], [-4.79, 8.86, 17.87], [0.42, 5.59, 18.36], [2.31, 4.69, 18.53], [-1.66, 6.21, 18.54], [-5.54, 7.51, 19.43], [-3.33, 9.03, 19.43], [-1.44, 8.13, 19.61], [3.76, 4.86, 20.09], [-0.33, 4.61, 20.15], [-2.72, 6.71, 20.9], [-4.57, 7.95, 21.22], [2.43, 3.97, 21.41], [0.27, 2.34, 21.65], [0.49, 4.35, 22.03], [-5.32, 6.32, 22.47], [-2.43, 11.01, 22.54], [-1.69, 6.97, 22.81], [-3.55, 8.16, 23.12], [-3.77, 10.1, 23.89], [1.24, 4.09, 23.95], [-4.7, 6.85, 24.4], [0.48, 1.33, 24.5], [3.3, 6.0, 24.55], [-2.2, 10.13, 25.46], [-4.6, 8.63, 25.55], [0.58, 3.11, 25.66], [0.8, 5.86, 26.06], [4.87, 6.04, 26.15], [-1.54, 7.97, 26.92], [-3.38, 9.18, 27.15], [3.4, 5.07, 27.25], [1.13, 3.66, 27.61], [1.61, 5.63, 27.95], [-4.51, 7.66, 28.45], [-0.29, 6.02, 28.64], [0.46, 2.08, 28.87], [-2.32, 9.45, 28.99], [2.62, 5.65, 29.73], [-2.58, 11.3, 30.06], [-3.73, 8.38, 30.25], [-2.07, 7.06, 30.53], [0.89, 3.28, 30.85], [-1.73, 5.15, 7.29], [0.8, 6.7, 7.55], [-3.46, 6.0, 7.68], [0.91, 8.49, 8.47], [-2.27, 2.1, 8.09], [-4.71, 4.24, 8.62], [-1.53, 11.65, 8.91], [-0.64, 7.69, 9.49], [-2.88, 6.16, 9.76], [-1.52, 1.96, 10.01], [-1.19, 3.92, 10.36], [1.66, 8.65, 10.47], [-3.84, 4.61, 10.76], [-5.67, 5.73, 10.98], [0.3, 7.65, 11.83], [-0.84, 1.75, 11.94], [-1.63, 10.61, 12.3], [-2.62, 5.1, 12.42], [0.21, 9.77, 12.47], [1.85, 7.72, 13.42], [-0.49, 6.21, 13.47], [3.68, 6.87, 13.57], [-1.25, 3.45, 14.01], [-3.43, 3.62, 14.08], [-3.65, 5.56, 14.85], [0.67, 6.76, 15.16], [0.4, 8.9, 15.43], [-0.87, 1.21, 15.5], [-1.51, 9.38, 15.94], [-1.29, 11.39, 16.31], [-2.44, 3.56, 16.56], [-2.63, 5.77, 16.75], [1.7, 7.01, 17.07], [-0.7, 9.11, 17.82], [1.39, 8.86, 17.87], [-5.76, 5.59, 18.36], [-3.87, 4.69, 18.53], [4.52, 6.21, 18.54], [0.64, 7.51, 19.43], [-2.32, 2.85, 19.43], [-0.43, 1.95, 19.61], [-2.41, 4.86, 20.09], [-1.34, 10.79, 20.15], [3.46, 6.71, 20.9], [1.61, 7.95, 21.22], [-3.75, 3.97, 21.41], [-0.74, 8.52, 21.65], [-0.52, 10.53, 22.03], [0.86, 6.32, 22.47], [-1.42, 4.83, 22.54], [-0.68, 0.78, 22.81], [2.63, 8.16, 23.12], [-2.76, 3.92, 23.89], [0.23, 10.27, 23.95], [1.47, 6.85, 24.4], [-0.53, 7.51, 24.5], [-2.87, 6.0, 24.55], [-1.28, 3.98, 25.56], [1.6, 8.63, 25.53], [-0.4, 9.28, 25.63], [-5.29, 5.9, 26.14], [-1.36, 6.05, 26.16], [-0.56, 1.8, 26.93], [-2.45, 2.99, 27.21], [-2.66, 5.23, 27.74], [0.25, 9.83, 27.56], [-4.64, 5.59, 28.13], [1.67, 7.68, 28.31], [-6.58, 5.95, 28.58], [-0.5, 8.2, 28.85], [-1.51, 3.13, 29.11], [-3.91, 5.06, 30.12], [-1.68, 5.06, 29.78], [2.58, 7.78, 30.27], [-0.44, 1.07, 30.54], [0.34, 8.33, 30.84], [-3.29, 7.4, 43.19], [-2.28, 4.83, 43.12], [-0.7, 6.89, 43.12], [-3.68, 5.08, 41.01], [-1.03, 4.54, 41.02], [-1.95, 7.18, 41.02], [-1.49, 5.86, 38.9], [0.26, 7.95, 38.89], [-3.24, 3.77, 38.89], [-1.09, 8.16, 36.77], [-2.84, 6.09, 36.76], [-0.14, 5.61, 36.72], [-3.27, 7.42, 34.61], [-2.36, 4.87, 34.57], [-0.69, 6.85, 34.61], [0.71, 6.71, 32.46], [-1.12, 4.82, 32.38], [-1.89, 7.2, 32.3], [0.31, 4.31, 43.19], [1.32, 1.74, 43.12], [2.89, 3.8, 43.12], [-0.08, 1.99, 41.01], [-4.62, 7.63, 41.02], [1.64, 4.09, 41.02], [2.11, 2.76, 38.9], [3.86, 4.85, 38.89], [0.36, 0.68, 38.89], [2.49, 5.08, 36.78], [0.74, 3.01, 36.75], [-3.73, 8.72, 36.76], [0.29, 4.31, 34.5], [1.24, 1.76, 34.64], [2.9, 3.76, 34.65], [-2.89, 9.72, 32.54], [-4.7, 7.64, 32.62], [1.63, 3.89, 32.24], [4.69, 5.86, 43.19], [-1.49, 9.47, 43.12], [-5.08, 5.34, 43.12], [-2.89, 9.72, 41.01], [-0.24, 9.17, 41.02], [-6.33, 5.63, 41.02], [-0.7, 10.49, 38.9], [-4.12, 6.4, 38.89], [-2.45, 8.4, 38.89], [-5.47, 6.62, 36.76], [-2.05, 10.72, 36.74], [-4.51, 4.07, 36.76], [4.68, 5.84, 34.6], [-1.52, 9.48, 34.64], [-4.95, 5.32, 34.61], [-3.79, 5.15, 32.08], [-0.28, 9.12, 32.3], [-6.24, 5.44, 32.6], [1.1, 8.95, 43.19], [2.1, 6.38, 43.12], [-1.49, 2.25, 43.12], [0.7, 6.63, 41.01], [3.36, 6.08, 41.02], [-2.74, 2.54, 41.02], [2.89, 7.4, 38.9], [-0.52, 3.31, 38.89], [1.14, 5.31, 38.89], [-1.88, 3.53, 36.74], [1.53, 7.65, 36.78], [-0.91, 0.96, 36.77], [1.07, 8.93, 34.58], [2.0, 6.41, 34.7], [-1.39, 2.17, 34.61], [-0.05, 1.91, 32.28], [3.06, 5.81, 32.67], [-2.56, 2.75, 32.64]], "largest_force_eV_per_A": 0.032}, "notes_on_the_results": {"warnings": ["The Fermi level has reached r²SCAN's own conduction band, whose carriers hold it back, so the barriers are less sure. The edges are read just behind the relaxed atoms.", "A negative barrier's size isn't reliable, since the edges were corrected after the charge had settled, and the k-mesh misses the band's extremum. It means that there is little or no barrier, and that the other is about the gap.", "The crystals have begun to react or mix, and the values include that. These atoms have lost at least half of their shortest bonds to their own crystal, and are bonded to the other: 1 O of In₄Sn₃O₁₂ (from In to Si)."]}, "run_times": ["structure search with the learned potential PET-MAD and D3 (224 atoms): 841 s on 16 vCPUs (AMD EPYC).", "r²SCAN+rVV10 potentials and edges of a bulk crystal in our DFT code (38 atoms): 14 s on 16 vCPUs (AMD EPYC).", "HSE06 band edges of a bulk crystal in our DFT code (38 atoms): 17 s on 60 vCPUs (AMD EPYC).", "r²SCAN+rVV10 relaxation of a slab in our DFT code, 7 runs (72 to 224 atoms): 120 to 1,117 s each on 16 vCPUs (AMD EPYC, Intel Xeon).", "r²SCAN+rVV10 single point of a slab in our DFT code, 3 runs (224 atoms): 212 to 291 s each on 60 vCPUs (AMD EPYC, Intel Xeon).", "r²SCAN+rVV10 single point of a slab in our DFT code, 4 runs (72 to 152 atoms): 61 to 272 s each on 16 vCPUs (AMD EPYC, Intel Xeon)."]}